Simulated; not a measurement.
{"property": "how strain changes a point defect's energies", "host": "α-quartz", "formula": "SiO2", "defect": "F on a site of O paired with Hf on a site of Si", "symbol": "F_O–Hf_Si", "method": "Plane-wave PAW DFT, in a supercell of 144 sites with one k-point away from Γ, Gaussian smearing of 0.01 eV and no symmetry, at 0 K and without vibrations, dispersion or spin–orbit coupling. Each charge starts from its own lowest site, structure and spin, which a search of many sites, rebonded shapes and random moves had found in r²SCAN and HSE06, without strain and with an older build. HSE06 relaxed the atoms to 0.005 eV/Å without strain, and to 0.01 at each strain of the series. DD-r²SCAN and r²SCAN each moved the atoms again, without strain. Each method has its own lattice and elastic constants, and its cutoff's middle is 510 eV in HSE06, 570 eV in DD-r²SCAN and 570 eV in r²SCAN. DD-r²SCAN is a dielectric-dependent global hybrid on r²SCAN, whose 41.7% of exact exchange is the inverse of r²SCAN's optical permittivity. G₀W₀ gives only the slope of the host's gap, on r²SCAN's orbitals and lattice and among 4×4×2 k-points, and warned that its gap or screening isn't converged. Each relaxed cell was searched for lower electronic states. A strained one starts from the unstrained structure and magnetic order, so another form may come lower under strain. Dipoles come from the stress less the perfect supercell's, averaged over the defect's own symmetry. Charged formation energies have Kumagai and Oba's correction, with r²SCAN's static permittivity and its slope in the strain. Their dipoles take the band edge's own slope, in place of the program's estimated offset.", "known_error": "Against measurements, and as a share of their mean size, HSE06 missed the volumes of 12 dopants in Si, Ge, GaAs and diamond by 20% on average, the pressure shifts of 16 levels in Si, Ge, GaAs and InP by 19%, and the traceless dipoles of 6 defects in Si and diamond by 26%, with every clear sign right. Most of those levels' shifts are largely the band's own. No other host was checked, and so no oxide or nitride.", "definitions": "Strain and stress are positive in tension. The conventional cell's a lies along x and its b in the plane of x and y, and tensors are listed as xx, yy, zz, yz, xz and xy. The elastic dipole is minus the formation energy's slope in the strain, with the atoms' chemical potentials fixed. The relaxation volume is that energy's slope in the pressure, where 1 Å³ is 6.24 meV/GPa. It's the crystal's change of volume at a fixed number of sites. An atom's listed neighbours are only its nearest, and may leave out bonds that are over about a tenth longer. A charged defect's values depend on where its electrons go, and have the Fermi level tied to the valence band's top unless they name the conduction band. Where a strain splits either edge, dipoles and slopes take its mean, while the series takes the highest valence state and the lowest conduction one. Under biaxial strain the crystal is a film on the named plane with a free face, and under uniaxial stress a bar along the named direction with free sides, both by linear elasticity. Slopes are for the printed orientation under each equivalent plane or direction. The series takes at each sign the one that lowers the energy most, as if the defect could turn. Each charge is oriented and turned by itself, so the difference of two charges' printed slopes needn't be a level's. The values hold only for the printed form and its copies under the host's symmetry. Any form on an unlike site or along an unlike bond wasn't strained, though it can lie close in energy and have slopes of the other sign.", "notes": ["In this host relaxation volumes, and the slopes that follow from them, can depend on the supercell's size. In r²SCAN a larger supercell changed 5 of 14 tested states' relaxation volumes in this host by 12 to 26%.", "A charged state's volume from the pressure series' energies is rough in this host. A level that involves a strongly relaxed state can depend on the cell. "], "host_crystal": {"space_group": "P3_221", "a_b_c_Å": {"HSE06": [4.982, 4.982, 5.467], "DD-r²SCAN": [4.904, 4.904, 5.392], "r²SCAN": [4.919, 4.919, 5.416]}, "volume_per_atom_Å3": {"HSE06": 13.06, "DD-r²SCAN": 12.48, "r²SCAN": 12.61}, "bulk_modulus_GPa": {"HSE06": 32, "DD-r²SCAN": 36, "r²SCAN": 38}, "elastic_constants_in_HSE06_GPa": {"C11": 87, "C12": -3, "C13": 7, "C14": 20, "C24": -20, "C33": 94, "C44": 55, "C56": 20, "C66": 45}, "band_gap_eV": {"HSE06": 7.7, "DD-r²SCAN": 10.63, "r²SCAN": 6.61}, "gap_under_pressure_meV_per_GPa": {"HSE06": 105.0, "DD-r²SCAN": 129.0, "r²SCAN": 93.1, "G₀W₀": 77.2}, "dipole_to_add_per_unit_charge_for_the_conduction_band_in_HSE06_eV": [3.5, 3.5, 3.0, 0.0, 0.0, 0.0]}, "states": [{"charge": 1, "net_spin_μB": 0, "structure_in_HSE06": {"point_group_within_0.1_Å": "1", "in_words": "One F has 1 Si at 1.57 Å, and lies 0.21 Å from a site of O, which in the perfect crystal has 2 neighbours at a mean 1.61 Å. One Hf lies between the sites, with 3 O at 1.88 to 1.92 Å, 1 O at 2.27 Å and 1 O at 2.43 Å. A site of Si, which in the perfect crystal has 4 neighbours at a mean 1.61 Å, is empty, with 3 O at 1.76 to 1.97 Å and 1 F at 1.81 Å from its middle. The host's other largest moves are O by 0.56 Å, O by 0.43 Å, O by 0.41 Å and O by 0.39 Å.", "nearest_atoms_Å": ["Hf 1.00 -0.79 0.98", "F -1.10 0.66 -1.09", "Si -2.51 0.34 -1.72", "O 0.59 0.99 1.58", "O 1.74 -0.39 -0.71", "O -0.77 -1.51 0.75", "O 2.61 -0.73 2.58", "O 2.50 -2.70 1.15"]}, "Bader_charges_and_volumes_in_HSE06": "F -0.87 e and 17.4 Å³; Hf +2.74 e and 11.6 Å³; the perfect host's O -1.68 e and 18.2 Å³; the perfect host's Si +3.35 e and 2.7 Å³", "elastic_dipole_eV": {"HSE06": [5.6, -2.6, 1.6, 0.5, -0.7, 3.1], "DD-r²SCAN": [6.5, -2.5, 1.2, 1.3, 0.2, 2.5], "r²SCAN": [5.9, -1.5, 2.0, 0.9, 0.1, 2.3]}, "relaxation_volume_Å3": {"HSE06": 7.7, "DD-r²SCAN": 7.9, "r²SCAN": 9.1}, "relaxation_volume_with_the_Fermi_level_at_the_conduction_band_Å3": {"HSE06": 24.5, "DD-r²SCAN": 28.5, "r²SCAN": 24.0}, "slopes_of_the_formation_energy": {"meV_per_%_of_biaxial_strain": {"(0 0 1)": {"HSE06": -28, "DD-r²SCAN": -38, "r²SCAN": -40}}, "meV_per_%_of_strain_under_uniaxial_stress": {"[1 0 0]": {"HSE06": -54, "DD-r²SCAN": -62, "r²SCAN": -57}, "[1 1 0]": {"HSE06": -23, "DD-r²SCAN": -17, "r²SCAN": -20}, "[0 1 0]": {"HSE06": 37, "DD-r²SCAN": 31, "r²SCAN": 26}}}}, {"charge": -1, "net_spin_μB": 0, "structure_in_HSE06": {"point_group_within_0.1_Å": "1", "in_words": "One F lies between the sites, with 1 Hf at 1.96 Å. One Hf has 3 O at 1.94 to 2.00 Å, 1 F at 1.96 Å and 1 Si at 2.77 Å, and lies 0.30 Å from a site of Si, which in the perfect crystal has 4 neighbours at a mean 1.61 Å. A site of O, which in the perfect crystal has 2 neighbours at a mean 1.61 Å, is empty, with 1 Hf at 1.34 Å and 1 Si at 1.55 Å from its middle. The host's other largest moves are O by 0.43 Å, O by 0.38 Å and O by 0.33 Å.", "nearest_atoms_Å": ["F 0.72 0.86 0.36", "Hf -0.73 -0.06 -0.58", "Si 0.41 -2.11 0.89", "O -2.03 1.16 0.20", "O -0.02 0.63 -2.28", "O -1.97 -1.39 -1.42", "O -3.02 2.08 2.39"]}, "Bader_charges_and_volumes_in_HSE06": "F -0.79 e and 14.1 Å³; Hf +2.63 e and 12.3 Å³", "elastic_dipole_eV": {"HSE06": [2.8, 10.5, 5.6, 2.3, -1.0, -2.9], "DD-r²SCAN": [3.2, 12.0, 6.2, 2.4, -1.4, -3.3], "r²SCAN": [3.5, 11.7, 6.0, 2.5, -1.7, -2.9]}, "relaxation_volume_Å3": {"HSE06": 31.9, "DD-r²SCAN": 32.1, "r²SCAN": 30.1}, "relaxation_volume_with_the_Fermi_level_at_the_conduction_band_Å3": {"HSE06": 15.1, "DD-r²SCAN": 11.4, "r²SCAN": 15.1}, "slopes_of_the_formation_energy": {"meV_per_%_of_biaxial_strain": {"(0 0 1)": {"HSE06": -125, "DD-r²SCAN": -142, "r²SCAN": -138}}, "meV_per_%_of_strain_under_uniaxial_stress": {"[1 0 0]": {"HSE06": -11, "DD-r²SCAN": -1, "r²SCAN": -1}, "[1 1 0]": {"HSE06": -62, "DD-r²SCAN": -63, "r²SCAN": -62}, "[0 1 0]": {"HSE06": -107, "DD-r²SCAN": -119, "r²SCAN": -110}}}}], "levels": [{"transition": "(+1/-1)", "above_the_valence_band_eV": {"HSE06": 5.12, "DD-r²SCAN": 7.0, "r²SCAN": 4.33}, "growth_of_its_distance_from_the_valence_band_meV_per_GPa": {"HSE06": 76, "DD-r²SCAN": 76, "r²SCAN": 65}, "growth_of_its_distance_from_the_conduction_band_meV_per_GPa": {"HSE06": 29, "DD-r²SCAN": 53, "r²SCAN": 28}}], "agreement_of_the_methods": "Each of the defect's volumes and slopes has 3 methods. Of the 14 that aren't close to zero, they agree on every sign, and their range is a median 16% of the largest size. They agree on the order of the charges' volumes.", "series_in_HSE06": {"hydrostatic_pressure": {"volume_change_%": [-1.5, 0.0, 1.5], "pressure_GPa": [0.52, 0.0, -0.45], "band_gap_eV": [7.754, 7.702, 7.649], "charge_+1": {"change_in_formation_energy_meV": [27, 0, -18], "the_same_at_the_conduction_band_meV": [79, 0, -71], "mean_distance_from_F_to_its_1_nearest_Si_Å": [1.575, 1.575, 1.575], "mean_distance_from_Hf_to_its_3_nearest_O_Å": [1.909, 1.909, 1.909]}, "charge_-1": {"change_in_formation_energy_meV": [98, 0, -96], "mean_distance_from_F_to_its_1_nearest_Hf_Å": [1.96, 1.959, 1.958], "mean_distance_from_Hf_to_its_3_nearest_O_Å": [1.967, 1.968, 1.969]}, "(+1/-1)_above_the_valence_band_eV": [5.157, 5.122, 5.083]}, "biaxial_strain_on_(0 0 1)": {"strain_%": [-2.0, -1.0, 0.0, 1.0, 2.0], "stress_GPa": [-1.82, -0.88, 0.0, 0.78, 1.53], "volume_change_per_unit_strain": 1.85, "band_gap_eV": [7.834, 7.768, 7.702, 7.633, 7.55], "rise_of_the_valence_top_beyond_its_mean_slope_meV": [-1, -1, 0, 4, 21], "charge_+1": {"change_in_formation_energy_meV": [71, 33, 0, -22, -12], "the_same_at_the_conduction_band_meV": [203, 99, 0, -91, -164], "mean_distance_from_F_to_its_1_nearest_Si_Å": [1.575, 1.575, 1.575, 1.575, 1.575], "mean_distance_from_Hf_to_its_3_nearest_O_Å": [1.907, 1.908, 1.909, 1.91, 1.911]}, "charge_-1": {"change_in_formation_energy_meV": [265, 129, 0, -124, -249], "mean_distance_from_F_to_its_1_nearest_Hf_Å": [1.959, 1.959, 1.959, 1.958, 1.958], "mean_distance_from_Hf_to_its_3_nearest_O_Å": [1.966, 1.967, 1.968, 1.969, 1.969]}, "(+1/-1)_above_the_valence_band_eV": [5.219, 5.17, 5.122, 5.071, 5.003]}, "uniaxial_stress_along_[1 0 0]_unless_another_is_named": {"strain_%": [-1.0, 0.0, 1.0], "stress_GPa": [-0.8, 0.0, 0.8], "volume_change_per_unit_strain": 0.89, "band_gap_eV": [7.733, 7.702, 7.657], "rise_of_the_valence_top_beyond_its_mean_slope_meV": [0, 0, 13], "charge_+1": {"direction": ["[0 1 0]", null, "[1 0 0]"], "change_in_formation_energy_meV": [-34, 0, -47], "the_same_at_the_conduction_band_meV": [-3, 0, -92], "mean_distance_from_F_to_its_1_nearest_Si_Å": [1.576, 1.575, 1.574], "mean_distance_from_Hf_to_its_3_nearest_O_Å": [1.908, 1.909, 1.911]}, "charge_-1": {"direction": ["[1 0 0]", null, "[0 1 0]"], "change_in_formation_energy_meV": [12, 0, -120], "mean_distance_from_F_to_its_1_nearest_Hf_Å": [1.959, 1.959, 1.959], "mean_distance_from_Hf_to_its_3_nearest_O_Å": [1.969, 1.968, 1.969]}, "(+1/-1)_above_the_valence_band_eV": [5.145, 5.122, 5.086]}}, "run_times": ["HSE06 relaxation and search for lower states of the perfect supercell, in the DFT code (144 atoms): 24 s on one H200.", "HSE06 relaxation and search for lower states, in the DFT code, 2 runs (144 atoms): 30 to 35 s each on one H100.", "HSE06 relaxations and searches for lower states under strain of the perfect supercell, in the DFT code (144 atoms): 37 s on one H100.", "HSE06 relaxations and searches for lower states under strain of the perfect supercell, in the DFT code, 3 runs (144 atoms): 38 to 68 s each on one H200.", "HSE06 relaxations and searches for lower states under strain, in the DFT code, 2 runs (144 atoms): 150 to 212 s each on one H100.", "DD-r²SCAN relaxation and search for lower states of the perfect supercell, in the DFT code (144 atoms): 47 s on one H200.", "DD-r²SCAN relaxation and search for lower states, in the DFT code, 2 runs (144 atoms): 42 to 46 s each on one H100.", "r²SCAN relaxation and search for lower states of the perfect supercell, in the DFT code (144 atoms): 97 s on 8 vCPUs (AMD EPYC).", "r²SCAN relaxation and search for lower states, in the DFT code, 2 runs (144 atoms): 198 to 254 s each on 8 vCPUs (AMD EPYC 9755)."]}